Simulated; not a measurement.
{"formula": "NbVMn", "space_group": "Amm2", "property": "Bader charges", "method": {"name": "r²SCAN, with Bader's analysis of the density", "program": "our DFT code", "known_error": "In our tests on over 100 crystals, our DFT code's and VASP's mean charges of an element differed by 0.01 e in the median, and by about 0.3 e at most, in perchlorates, where our DFT code's match a calculation with all the electrons."}, "notes": ["Sites are numbered by element in the order of the structure's list, and are given only where an element's atoms differ by 0.05 e or more.", "A Bader charge is not an oxidation state: in a salt it's usually smaller, and in an alloy it also counts how the atoms share the space.", "Our own script averages the atoms' charges, and gives any maximum of the density on a bond between two like atoms of a non-metal or metalloid to those atoms.", "Electrons between the atoms, as in an electride, count as an atom's unless the density has a maximum there.", "The remaining notes are on the crystal's structure and ground state.", "r²SCAN can give a metal moments that are too large, or that the real one lacks, and can choose the wrong order."], "caution": "The crystal's structure or ground state is in some doubt; see the notes after the results.", "values": {"mean_charges_e": {"Nb": 0.56, "V": 0.12, "Mn": -0.68}, "charges_of_unlike_sites_e": {"V1": 0.03, "V2": 0.34, "V3": 0.05, "Mn1": -0.83, "Mn2": -0.54}, "mean_basin_volumes_Å3": {"Nb": 16.3, "V": 12.7, "Mn": 14.7}}, "structure": {"cell": {"a": 8.132, "b": 5.025, "c": 8.574}, "sites": [["Nb", "4c", 0.1888, 0, 0], ["Nb", "4c", 0.3105, 0, 0.3296], ["V", "2a", 0, 0, 0.4989], ["V", "2b", 0.5, 0, 0.8421], ["V", "4d", 0, 0.2475, 0.2516], ["Mn", "4c", 0.2565, 0, 0.6648], ["Mn", "4e", 0.5, 0.2458, 0.0818]], "relaxed_in": "r²SCAN", "starting_structure": "a guess, made by putting other elements into another crystal's structure, and relaxing or resizing it with learned potentials"}, "ground_state": {"method": "r²SCAN", "program": "our DFT code", "energy_above_hull_meV_per_atom": 82, "magnetic_order": "antiferromagnetic", "kind_of_order_is_decided_in_this_method": false}, "notes_on_the_results": {"notes": ["The remaining notes are on the crystal's structure and ground state.", "Another structure of this formula, one built by analogy with a form of NbVCr, in space group Imma, lies 34 meV per atom below the crystal.", "The magnetic order is undecided, since the lowest states are too close to rank with confidence.", "Against the structure on which the magnetic orders were first compared, the lowest one's relaxation shifts atoms by up to 0.11 Å."]}, "run_times": {"this_property": ["Our DFT code, r²SCAN single point with Bader charges (24 atoms, 240 k-points, spin-polarised): 96 s on 16 vCPUs (AMD EPYC)."]}}